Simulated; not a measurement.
{"title": "Ordered monolayers of R–PO(OH)₂ (R = ethyl) on bare Mo(110)", "method": "Plane-wave PAW DFT in VASP 6.6.1, at 0 K with no vibrations. rev-vdW-DF2 relaxed the structures, and r²SCAN+rVV10, optB88-vdW and BEEF-vdW are single points on those. The three vdW-DFs use VASP's recommended PAW datasets at 500 eV, and r²SCAN+rVV10 harder ones at 600 eV. The single points have real-space projectors, a dipole correction and on a metal a finer mesh of k-points than the relaxations. Smearing is Gaussian, of 0.15 eV on a metal and otherwise 0.03, and energies are extrapolated to none. At each density, rigid molecules with extended chains were packed from random starts, the learned potential PET-MAD-S with D3 relaxed and varied the best of those, and DFT relaxed the lowest few. The free molecule is the lowest of up to four conformers, with its chain extended. A second search on the potential began from the lowest arrangements of the heads and their protons that it had found with ethyl tails.", "known_errors": "This kind of calculation missed our marks against measured monolayers, each of which was compared at its measured density, or else at the one with the lowest energy per molecule. For 33 layers the change of work function was off by 0.5 to 0.6 eV (69 to 87%, by the functional), mostly too negative, which is about as poor as guessing one value. Only 8 of those were measured from a clean face, and there rev-vdW-DF2 was off by 0.4 eV (56%). The tilts of 22 were off by 23° (109%), mostly too large. The thicknesses of 13 were off by 18%, and the densities of 18 by 19%, both mostly too small. The energies are unchecked. A second, harder search of 55 random layers found a packing over 0.1 eV lower for 3 of them, by up to 0.3 eV (16%). It moved their changes of work function, which depend strongly on the packing, by about 0.14 eV (12%) on average, and by up to 1.6 eV. Finer k-points moved 16 layers' energies by at most 0.02 eV (0.3% on average). The layer is a perfect crystal with at most three molecules in its cell, on a flat face. So small a cell can space the heads unevenly, which overstates a layer's crowding. A real layer has disordered chains, domains and pinholes, and may rebuild the face, as thiolates do on Cu, Ag and Au by binding adatoms. The search started from the stated form of the head, with acidic protons free to move, so another form may be lower. No barrier to forming the layer, or to its falling apart, was calculated. The energies leave out the entropy that a gas loses on binding, and any solvent, so they don't by themselves say which density forms. ", "face": {"name": "bare Mo(110)", "made": "The slab was cut from the bulk crystal, with 4 atomic layers. The lowest 2 are held at the bulk's places. It keeps the lattice constants of r²SCAN+rVV10, and was relaxed again in each layer's own cell."}, "molecule": {"formula": "C₂H₇O₃P", "smiles": "OP(=O)(O)CC", "R": "ethyl"}, "equation": "R–PO(OH)₂ → RPO₃H* + ½ H₂", "notation": "* marks what is on the face, and a negative energy is downhill from the clean face and the gas. A tilt is from the face's normal, and the thickness runs from the clean face's highest atom to each molecule's highest, both other than H, and is averaged over the cell's molecules. The change of work function is that of the vacuum level over the face, against that under the slab.", "layers": [{"molecules_per_nm²": 4.77, "area_per_molecule_Å²": 21.0, "molecules_in_the_cell": 1, "k_points": "9×10", "energy_of_the_equation_per_molecule_eV": {"rev-vdW-DF2": -2.94, "r²SCAN+rVV10": -3.18, "optB88-vdW": -3.11, "BEEF-vdW": -2.35}, "energy_per_area_in_rev-vdW-DF2_eV_per_nm²": -14.0, "change_of_work_function_eV": {"rev-vdW-DF2": -2.77, "r²SCAN+rVV10": -2.83, "optB88-vdW": -2.73, "BEEF-vdW": -2.58}, "work_function_of_the_clean_slab_eV": {"rev-vdW-DF2": 4.85, "r²SCAN+rVV10": 4.76, "optB88-vdW": 4.85, "BEEF-vdW": 4.79}, "thickness_Å": 5.1, "each_molecule's_bonds_to_the_face_Å": ["O–Mo 2.19, O–Mo 2.21, O–Mo 2.40"], "packings_relaxed_with_the_potential": 227, "DFT's_other_packings_above_it_eV_per_molecule": [0.09, 0.17]}, {"molecules_per_nm²": 4.09, "area_per_molecule_Å²": 24.5, "molecules_in_the_cell": 2, "k_points": "4×9", "energy_of_the_equation_per_molecule_eV": {"rev-vdW-DF2": -2.83, "r²SCAN+rVV10": -3.06, "optB88-vdW": -2.99, "BEEF-vdW": -2.27}, "energy_per_area_in_rev-vdW-DF2_eV_per_nm²": -11.6, "change_of_work_function_eV": {"rev-vdW-DF2": -2.6, "r²SCAN+rVV10": -2.69, "optB88-vdW": -2.57, "BEEF-vdW": -2.42}, "work_function_of_the_clean_slab_eV": {"rev-vdW-DF2": 4.84, "r²SCAN+rVV10": 4.77, "optB88-vdW": 4.85, "BEEF-vdW": 4.8}, "thickness_Å": 5.0, "each_molecule's_bonds_to_the_face_Å": ["O–Mo 2.15, O–Mo 2.21, O–Mo 2.43", "O–Mo 2.19, O–Mo 2.22, O–Mo 2.43"], "packings_relaxed_with_the_potential": 238, "DFT's_other_packings_above_it_eV_per_molecule": [0.0, 0.1, 0.1, 0.1]}, {"molecules_per_nm²": 3.58, "area_per_molecule_Å²": 28.0, "molecules_in_the_cell": 1, "k_points": "8×8", "energy_of_the_equation_per_molecule_eV": {"rev-vdW-DF2": -2.79, "r²SCAN+rVV10": -2.98, "optB88-vdW": -2.92, "BEEF-vdW": -2.28}, "energy_per_area_in_rev-vdW-DF2_eV_per_nm²": -10.0, "change_of_work_function_eV": {"rev-vdW-DF2": -2.13, "r²SCAN+rVV10": -2.22, "optB88-vdW": -2.1, "BEEF-vdW": -1.98}, "work_function_of_the_clean_slab_eV": {"rev-vdW-DF2": 4.85, "r²SCAN+rVV10": 4.76, "optB88-vdW": 4.84, "BEEF-vdW": 4.79}, "thickness_Å": 5.0, "each_molecule's_bonds_to_the_face_Å": ["O–Mo 2.28, O–Mo 2.30, O–Mo 2.30, O–Mo 2.32"], "packings_relaxed_with_the_potential": 224, "DFT's_other_packings_above_it_eV_per_molecule": [0.08, 0.09, 0.13]}], "between_the_densities": {"molecules_per_nm²_with_the_lowest_energy_per_molecule": {"rev-vdW-DF2": 4.77, "r²SCAN+rVV10": 4.77, "optB88-vdW": 4.77, "BEEF-vdW": 4.77}, "one_density_is_within_0.05_eV_of_the_lowest_in_every_method": true, "energy_of_each_added_molecule_eV": {"from 3.58 to 4.09 per nm²": {"rev-vdW-DF2": -3.2, "r²SCAN+rVV10": -3.6, "optB88-vdW": -3.5, "BEEF-vdW": -2.3}, "from 4.09 to 4.77 per nm²": {"rev-vdW-DF2": -3.6, "r²SCAN+rVV10": -3.9, "optB88-vdW": -3.8, "BEEF-vdW": -2.8}}, "note": "An added molecule's energy is a small difference between two layers, which magnifies their errors several times."}, "structure_of_one_layer": {"molecules_per_nm²": 4.77, "cell_Å": [[0.908, 5.134, 0.0], [-3.63, 2.567, 0.0], [0.0, 0.0, 30.0]], "atoms_Å": ["Mo -2.72 3.85 1.00 held", "Mo -1.82 5.13 3.22 held", "Mo -1.81 1.29 5.45", "Mo -0.91 2.57 7.60", "Mo 0.00 3.85 1.00 held", "Mo 0.00 0.00 3.22 held", "Mo -2.72 3.85 5.44", "Mo -1.82 5.13 7.60", "Mo -1.82 1.28 1.00 held", "Mo -0.91 2.57 3.22 held", "Mo -0.00 3.85 5.46", "Mo 0.00 -0.01 7.65", "O -1.81 4.99 9.81", "P -0.52 4.38 10.34", "O 0.76 5.04 9.83", "O -0.63 2.80 9.97", "C -0.53 4.46 12.15", "C -0.35 5.89 12.65", "H 0.31 2.38 10.04", "H 0.26 3.79 12.53", "H -1.50 4.03 12.47", "H 0.66 6.26 12.40", "H -0.47 5.94 13.75", "H -1.06 6.58 12.18"]}, "run_times": ["rev-vdW-DF2 relaxation of a molecule in VASP, with the learned potential PET-MAD-S choosing the steps, 4 runs (13 atoms): 267 to 463 s each on 32 vCPUs (AMD EPYC, Intel Xeon).", "single points of a molecule in VASP, in rev-vdW-DF2, optB88-vdW, BEEF-vdW (13 atoms): 203 s on 32 vCPUs (Intel Xeon).", "single points of a molecule in VASP, in r²SCAN+rVV10 (13 atoms): 279 s on 32 vCPUs (AMD EPYC).", "rev-vdW-DF2 relaxation of a molecule in VASP, with the learned potential PET-MAD-S choosing the steps (2 atoms): 160 s on 8 vCPUs (AMD EPYC).", "single points of a molecule in VASP, in rev-vdW-DF2, optB88-vdW, BEEF-vdW (2 atoms): 206 s on 8 vCPUs (AMD EPYC).", "single points of a molecule in VASP, in r²SCAN+rVV10 (2 atoms): 183 s on 8 vCPUs (AMD EPYC).", "search over packings with the learned potential PET-MAD-S and D3, 10 runs (24 to 28 atoms): 127 to 438 s each on 16 vCPUs (AMD EPYC, Intel Xeon).", "rev-vdW-DF2 relaxation in VASP, with the learned potential PET-MAD-S choosing the steps, 15 runs (12 to 28 atoms): 495 to 1,634 s each on 16 vCPUs (AMD EPYC, Intel Xeon).", "single points in VASP, in rev-vdW-DF2, optB88-vdW, BEEF-vdW, 8 runs (12 to 28 atoms): 1,365 to 4,152 s each on 16 vCPUs (AMD EPYC).", "single points in VASP, in r²SCAN+rVV10, 6 runs (12 to 52 atoms): 1,346 to 4,558 s each on 32 vCPUs (AMD EPYC).", "single points in VASP, in rev-vdW-DF2, with spin, 2 runs (24 to 28 atoms): 594 to 654 s each on 16 vCPUs (AMD EPYC).", "search over packings with the learned potential PET-MAD-S and D3, 5 runs (52 atoms): 404 to 815 s each on 32 vCPUs (AMD EPYC).", "rev-vdW-DF2 relaxation in VASP, with the learned potential PET-MAD-S choosing the steps, 5 runs (52 atoms): 853 to 1,828 s each on 32 vCPUs (AMD EPYC, Intel Xeon).", "single points in VASP, in rev-vdW-DF2, optB88-vdW, BEEF-vdW, 2 runs (52 atoms): 2,015 to 2,143 s each on 32 vCPUs (AMD EPYC).", "single points in VASP, in rev-vdW-DF2, with spin (52 atoms): 465 s on 32 vCPUs (Intel Xeon)."]}